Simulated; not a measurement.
{"formula": "Y5NiIn2", "space_group": "Pbam", "property": "plasma frequency and Fermi velocity", "method": {"name": "r²SCAN", "program": "The DFT code and BoltzTraP2 26.3.1", "known_error": "In our tests on 28 metals, its plasma frequencies missed the measured ones by 13% in the median and were mostly too high, most of all in the magnets Fe and FeSn, at 1.7 and 2.6 times the measured."}, "notes": ["BoltzTraP2 interpolated the bands from 1540 irreducible k-points. The sums over the Fermi surface are at 300 K, without spin–orbit coupling. The plasma frequency is Drude's, unscreened. All electrons are taken to have one mean free path λ, which isn't calculated. Correlations that make electrons heavier are left out.", "These are the figures of the magnetic order that is given, and can change much with that order."], "caution": "The crystal's structure or ground state is in some doubt; see the notes after the results.", "values": {"plasma_frequency_eV": 1.82, "rms_fermi_velocity_1e5_m_per_s": 2.15, "resistivity_times_mean_free_path_1e-16_ohm_m2": 34.5, "lowest_plasma_frequency_eV": 1.65, "highest_plasma_frequency_eV": 1.92, "resistivity_times_mean_free_path_along_best_axis_1e-16_ohm_m2": 32.1, "resistivity_times_mean_free_path_along_worst_axis_1e-16_ohm_m2": 38.8, "spin_polarisation_of_current_percent": 3}, "structure": {"cell": {"a": 7.191, "b": 12.411, "c": 4.805}, "sites": [["Y", "2a", 0, 0, 0], ["Y", "4g", 0.1177, 0.2937, 0], ["Y", "4h", 0.1811, 0.579, 0.5], ["Ni", "2c", 0, 0.5, 0], ["In", "4h", 0.1048, 0.8373, 0.5]], "relaxed_in": "r²SCAN", "starting_structure": "a guess, made by putting other elements into a known structure and scaling its cell"}, "ground_state": {"method": "r²SCAN", "program": "dft", "energy_above_hull_meV_per_atom": 52, "magnetic_order": "ferrimagnetic", "kind_of_order_is_decided_in_this_method": false}, "notes_on_the_results": {"notes": ["The plasma frequency is 1.92 eV along c, 1.87 along a and 1.65 along b, with a root mean square of 1.82.", "The resistivity times λ is 32.1 × 10⁻¹⁶ Ω m² along a, 33.3 along c and 38.8 along b, with a harmonic mean of 34.5.", "The mean plasma frequency is 1.30 eV for the majority spin and 1.26 eV for the minority spin, which add in squares. In these sums the two spins have 0.40 and 0.33 states per eV and atom, with root-mean-square velocities of 2.08 and 2.23 × 10⁵ m/s. With one relaxation time, the current's spin polarisation is 3%, in favour of the majority spin.", "The remaining notes are on the crystal's structure and ground state.", "The magnetic order is undecided, since the lowest states are too close to rank with confidence. DFT often gives a metal weak moments that the real one lacks, so this one's may not be real."]}, "run_times": {"this_property": ["r²SCAN single point with band energies, 12 runs (16 atoms, 210 k-points, spin-polarised): from 52 s (bands at 100 k-points) to 5.6 min (bands at 320 k-points) on 16 vCPUs, summing to 28 min.", "BoltzTraP2, band interpolation and Boltzmann transport, 5 runs (16 atoms): from 4 s (22 bands, 42 irreducible k-points) to 19 s (23 bands, 1,540 irreducible k-points) on 4 vCPUs (AMD EPYC), summing to 39 s.", "Together these used 7.5 vCPU-hours."]}}